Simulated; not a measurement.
{"material": "Imma NiFe₂O₄(100) [spinel (110)] on F-43m GaAs(110)", "family": "junctions of semiconductors and insulators", "design": {"substrate": "GaAs", "film": "NiFe2O4", "fit": 1}, "method": "One abrupt interface between two stoichiometric slabs in vacuum, at 0 K, with the film strained to the substrate. Indices are on the axes of each space group's standard setting. Each crystal was relaxed beforehand in r²SCAN+rVV10 in VASP. The learned potential PET-MAD ranked its faces and endings, and with D3 chose the arrangement, and but for magnetic metals and some other magnets set the film's thinning and inner displacements and each slab's far face, which DFT holds as they are. r²SCAN+rVV10 in our DFT code (PAW, 480 eV, dipole correction) relaxed up to 6 Å on each side of the interface, and the same atoms of each slab alone, for up to three pairs of endings. The values are those of the pair with the highest work of separation less the cost of its two cuts, which is the potential's less what the bare slabs gain in DFT. Band edges are those of the unstrained bulk crystals in HSE06, plus any spin–orbit shift from r²SCAN in VASP, lined up by the atoms' potentials in each slab's middle, and followed to the interface along any field there.", "check_against_measurements": {"summary": "The valence offsets were compared with published measurements on 103 pairs, whatever face was measured, and the conduction offsets on 40, many of them derived from measured gaps. They were 0.91 and 0.93 eV off (root mean square). Half of the valence offsets were within 0.38 eV, but 19 missed by over 1 eV, and the worst by 3.9 eV. Sorted afterwards, those with a face that is said to be made neutral by a partly filled plane, or with a warning of a field, did no better than predicting no change, and those with a gap of over 6 eV were about 1.2 eV off. The work and the dipole are unchecked. About a fifth of the library was added after this comparison: most of its magnets, ordered alloys and semimetals, every crystal of over 24 atoms, and those with Pr, Nd or a noble gas.", "properties": {"valence offset": {"bar": "missed, with a mean error in a change of 0.92 eV, against a bar of 0.35 and 1.76 for predicting no change", "least_change_taken_as_resolved": "0.95 eV"}, "conduction offset": {"bar": "missed, with a mean error in a change of 0.70 eV, against a bar of 0.35 and 1.42 for predicting no change", "least_change_taken_as_resolved": "0.95 eV"}}}, "known_limit": "Our DFT code often warns that a k-mesh, which is shifted off Γ, lacks the crystal's symmetry. For 107 bulk crystals with that warning, the HSE06 gaps were within 0.1 eV of VASP's. Its effect on the slabs is untested.", "warnings": ["HSE06 can miss a magnet's gap by over 1 eV. It makes those of iron(III)'s and chromium(III)'s oxides too wide, and those of manganese(II)'s compounds too narrow.", "NiFe₂O₄ is an ordered cell, which stands for a crystal whose mixed atoms are usually disordered.", "Nothing tests how far the two crystals would react in time, or whether this interface could be grown. Other faces, endings or oxygen contents can give very different values."], "caution": "Some of these results are doubtful; see the notes after them.", "substrate": {"formula": "GaAs", "space_group": "F-43m", "lattice_lengths_A": [5.65, 5.65, 5.65], "face": "(110)", "cells_in_the_ending": 1, "outer_planes_before_relaxing": "GaAs, GaAs at 2.0 Å", "on_the_relaxed_bare_face": "each element's outermost atom lies at a depth of 0.0 Å for As and 0.7 Å for Ga", "hse06_gap_eV": 1.31, "r2scan_rvv10_gap_without_spin_orbit_coupling_eV": 1.02, "spin_orbit_coupling_included": true, "bare_ionisation_energy_eV": 5.17, "bare_electron_affinity_eV": 3.86}, "film": {"formula": "NiFe2O4", "space_group": "Imma", "lattice_lengths_A": [5.864, 5.865, 8.24], "face": "(100)", "cells_in_the_ending": 1, "outer_planes_before_relaxing": "FeO₂, Ni₂Fe₂O₄ at 1.5 Å, Fe₂O₄ at 3.0 Å (the cut goes through a plane of Fe₂O₄, and leaves it partly filled, with FeO₂)", "on_the_relaxed_bare_face": "each element's outermost atom lies at a depth of 0.0 Å for O, 0.2 Å for Fe and 1.6 Å for Ni", "note": "The lattice lengths are the unstrained crystal's, and the bare levels the strained film's.", "hse06_gap_eV": 2.51, "r2scan_rvv10_gap_without_spin_orbit_coupling_eV": 0.65, "spin_orbit_coupling_included": false, "bare_ionisation_energy_eV": 6.91, "bare_electron_affinity_eV": 4.4}, "fit": "1 cell of NiFe₂O₄(100) on 2 of GaAs(110), with [010] along [001], in 45.1 Å² and 160 atoms; the film is strained by −3.0% and −3.7% in the plane and +2.8% along its normal", "values": {"valence_offset_eV": -1.51, "conduction_offset_eV": -0.31, "work_of_separation_J_per_m2": 1.42, "shortest_distance_across_A": 1.93, "interface_dipole_eV": 0.23, "alignment": "staggered (type II), with the lower conduction edge in NiFe₂O₄ and the higher valence edge in GaAs"}, "standard_errors": {}, "definitions": {"valence_offset_eV": "The film's valence edge less the substrate's.", "conduction_offset_eV": "The film's conduction edge less the substrate's.", "work_of_separation_J_per_m2": "The energy to part the interface into two relaxed slabs, with the film still strained.", "shortest_distance_across_A": "The shortest distance between an atom of the substrate and one of the film.", "interface_dipole_eV": "How far joining raises the film's levels against the substrate's, from where a common vacuum level puts them."}, "search": ["the learned potential PET-MAD, with D3's dispersion, relaxed 32 placings, and has a work of separation of 1.29 J/m² for this one", "GaAs ends, before relaxing and in one cell of its face, in GaAs, GaAs at 2.0 Å", "NiFe₂O₄ ends, before relaxing and in one cell of its face, in FeO₂, Ni₂Fe₂O₄ at 1.5 Å, Fe₂O₄ at 3.0 Å (the cut goes through a plane of Fe₂O₄, and leaves it partly filled, with FeO₂)", "NiFe₂O₄'s indices are on its ordered cell's axes, and its (100) is the (110) face of its parent spinel", "the potential has no spin, and was given Mg in place of Ni and Ga in place of Fe"], "other_endings": [], "bonding": "shortest distance across 1.93 Å (O–Ga, the film's atom first); contacts within 1.17 times their covalent radii and 0.7 Å of both atoms' shortest: O–Ga 4.4 per nm² at 1.93–1.94 Å, Fe–As 2.2 per nm² at 2.72 Å", "magnetism": ["bulk NiFe₂O₄ is ferrimagnetic, with 1.5 µB on Ni, 4.0 µB on Fe and 3.8 µB on Fe (opposed) and 2.0 µB for each formula unit, which came lowest from 7 collinear starts in VASP's r²SCAN before it was relaxed, by 57 meV for each magnetic atom; longer and non-collinear orders weren't tried, and the real crystal's may differ", "in our DFT code's spheres, which differ from VASP's, its magnetic atoms nearest the interface have 3.5 µB on Fe, against 3.4 µB on Fe at the bare face; inside the slab they have 3.5 to 3.7 µB on Fe and 1.5 µB on Ni", "with spins started as in the bulk, the joined cell has 32.0 µB, and its parts 32.0"], "moments_of_the_structures_atoms_bohr_magnetons": [-0.0, 0.0, 0.0, -0.0, -0.0, 0.0, 0.0, -0.0, -0.0, 0.0, 0.0, -0.0, -0.0, 0.0, 0.0, -0.0, -0.0, 0.0, 0.0, -0.0, -0.0, 0.02, 0.0, 0.02, 0.0, 0.0, 0.0, 0.0, 0.0, 0.0, 0.0, 0.0, 0.0, 0.0, 0.0, 0.0, 0.0, 0.0, 0.0, 0.0, 0.0, 0.0, 0.0, 0.01, 0.01, 0.01, 0.0, 0.05, 0.06, 3.32, 0.26, 1.52, 1.52, -3.21, -3.44, 0.02, 0.06, 0.02, 0.06, 0.06, 0.13, 3.64, 3.68, -0.01, 0.11, 1.52, 1.52, -3.47, -3.47, 0.1, 0.04, 0.1, 0.04, 0.06, 0.06, 3.73, 3.73, 0.06, 0.05, 1.52, 1.54, -3.47, -3.47, 0.08, 0.09, 0.08, 0.09, 0.06, 0.06, 3.74, 3.74, 0.06, 0.06, 1.52, 1.54, -3.47, -3.47, 0.09, 0.09, 0.08, 0.08, 0.06, 0.06, 3.74, 3.74, 0.06, 0.06, 1.52, 1.54, -3.47, -3.47, 0.09, 0.09, 0.08, 0.08, 0.06, 0.06, 3.74, 3.74, 0.06, 0.06, 1.52, 1.54, -3.47, -3.47, 0.09, 0.09, 0.08, 0.09, 0.06, 0.07, 3.74, 3.74, 0.06, 0.06, 1.53, 1.52, -3.48, -3.48, 0.1, 0.04, 0.09, 0.04, 0.08, 0.02, 3.73, 3.66, 0.13, 0.07, 1.51, 1.49, -3.36, -3.38, -0.01, 0.09, -0.02, 0.04, 0.19, 3.51, 0.05], "structure": {"cell_A": [[0.0, 5.65, 0.0], [-7.99, 0.0, 0.0], [0.0, 0.0, 61.44]], "symbols": "Ga As Ga As Ga As Ga As Ga As Ga As Ga As Ga As Ga As Ga As Ga As Ga As Ga As Ga As Ga As Ga As Ga As Ga As Ga As Ga As Ga As Ga As Ga As Ga As O Fe O Ni Ni Fe Fe O O O O O O Fe Fe O O Ni Ni Fe Fe O O O O O O Fe Fe O O Ni Ni Fe Fe O O O O O O Fe Fe O O Ni Ni Fe Fe O O O O O O Fe Fe O O Ni Ni Fe Fe O O O O O O Fe Fe O O Ni Ni Fe Fe O O O O O O Fe Fe O O Ni Ni Fe Fe O O O O O O Fe Fe O O Ni Ni Fe Fe O O O O O Fe O", "substrate_atoms": 48, "positions_from_the_learned_potential_A": [[-2.0, 2.42, 7.53], [-4.0, 1.23, 6.86], [-4.0, 0.01, 9.02], [-2.0, 4.25, 9.12], [-2.0, 2.81, 11.11], [-4.0, 1.39, 11.08], [-3.99, 0.0, 13.1], [-2.0, 4.24, 13.1], [-2.0, 2.82, 15.09], [-3.99, 1.41, 15.09], [-3.99, 0.0, 17.09], [-2.0, 4.24, 17.09], [-2.0, 2.82, 19.09], [-3.99, 1.41, 19.09], [-3.99, 0.0, 21.09], [-2.0, 4.24, 21.09], [-2.0, 2.82, 23.08], [-3.99, 1.41, 23.08], [-3.99, 5.65, 25.07], [-2.0, 4.21, 25.12], [-2.05, 2.77, 27.15], [-4.04, 1.38, 27.07], [-4.0, 5.49, 28.98], [-1.95, 4.17, 29.21], [-6.0, 2.42, 7.53], [-0.01, 1.23, 6.86], [-0.0, 0.01, 9.02], [-6.0, 4.25, 9.12], [-5.99, 2.81, 11.11], [-0.0, 1.39, 11.08], [-7.99, 0.0, 13.1], [-5.99, 4.24, 13.1], [-5.99, 2.82, 15.09], [0.0, 1.41, 15.09], [0.0, 0.0, 17.09], [-5.99, 4.24, 17.09], [-5.99, 2.82, 19.09], [-7.99, 1.41, 19.09], [-7.99, 0.0, 21.09], [-5.99, 4.24, 21.09], [-5.99, 2.82, 23.08], [0.0, 1.41, 23.08], [-7.99, 5.62, 25.05], [-5.98, 4.23, 25.07], [-5.99, 2.87, 27.12], [-7.99, 1.45, 26.97], [-7.68, 5.55, 28.76], [-5.96, 4.01, 29.26], [-7.11, 3.9, 54.58], [-5.38, 3.91, 54.33], [-3.59, 3.9, 54.45], [-3.13, 5.22, 53.01], [-3.13, 2.59, 53.0], [-6.17, 1.08, 52.59], [-0.14, 3.91, 53.03], [-1.21, 5.38, 52.92], [-5.2, 5.29, 52.93], [-1.21, 2.44, 52.91], [-5.2, 2.53, 52.93], [-3.2, 1.08, 51.62], [-3.33, 3.91, 51.5], [-1.25, 1.08, 51.58], [-5.21, 3.91, 51.38], [-7.33, 1.08, 51.29], [-7.1, 3.91, 51.41], [-7.27, 2.52, 49.94], [-7.27, 5.3, 49.92], [-2.32, 3.91, 49.94], [-4.08, 1.08, 49.97], [-5.22, 2.56, 49.94], [-1.28, 2.39, 49.94], [-5.22, 5.25, 49.94], [-1.27, 5.43, 49.95], [-7.16, 3.89, 48.52], [-7.31, 1.1, 48.52], [-5.24, 3.91, 48.44], [-1.24, 1.08, 48.45], [-3.32, 3.93, 48.37], [-3.17, 1.07, 48.37], [-3.24, 5.32, 46.94], [-3.24, 2.5, 46.94], [-6.34, 1.13, 46.94], [-0.14, 3.87, 46.94], [-1.24, 5.39, 46.94], [-5.24, 5.26, 46.94], [-1.21, 2.37, 46.94], [-5.27, 2.62, 46.94], [-3.17, 1.07, 45.5], [-3.32, 3.93, 45.5], [-1.24, 1.08, 45.43], [-5.24, 3.91, 45.43], [-7.31, 1.1, 45.36], [-7.16, 3.89, 45.35], [-7.24, 2.5, 43.92], [-7.24, 5.32, 43.92], [-2.35, 3.95, 43.92], [-4.13, 1.04, 43.92], [-5.24, 2.56, 43.92], [-1.25, 2.43, 43.92], [-5.21, 5.2, 43.92], [-1.28, 5.44, 43.92], [-7.16, 3.89, 42.49], [-7.31, 1.1, 42.49], [-5.24, 3.91, 42.41], [-1.24, 1.08, 42.42], [-3.32, 3.93, 42.34], [-3.17, 1.07, 42.34], [-3.24, 5.32, 40.91], [-3.24, 2.5, 40.91], [-6.34, 1.13, 40.91], [-0.14, 3.87, 40.91], [-1.24, 5.39, 40.91], [-5.24, 5.26, 40.91], [-1.21, 2.37, 40.91], [-5.27, 2.62, 40.91], [-3.17, 1.07, 39.47], [-3.32, 3.93, 39.47], [-1.24, 1.08, 39.4], [-5.24, 3.91, 39.4], [-7.31, 1.1, 39.33], [-7.16, 3.89, 39.32], [-7.24, 2.5, 37.89], [-7.24, 5.32, 37.89], [-2.35, 3.95, 37.89], [-4.13, 1.04, 37.89], [-5.24, 2.56, 37.89], [-1.25, 2.43, 37.89], [-5.21, 5.2, 37.89], [-1.28, 5.44, 37.89], [-7.16, 3.89, 36.46], [-7.31, 1.1, 36.46], [-5.24, 3.91, 36.38], [-1.24, 1.08, 36.38], [-3.32, 3.93, 36.31], [-3.17, 1.07, 36.31], [-3.25, 5.31, 34.87], [-3.25, 2.51, 34.9], [-6.31, 1.09, 34.9], [-0.11, 3.9, 34.87], [-1.22, 5.4, 34.91], [-5.27, 5.21, 34.87], [-1.23, 2.42, 34.91], [-5.25, 2.61, 34.88], [-3.12, 1.09, 33.49], [-3.3, 3.9, 33.38], [-1.21, 1.09, 33.49], [-5.24, 3.9, 33.29], [-7.32, 1.1, 33.33], [-7.22, 3.89, 33.24], [-7.18, 2.44, 31.81], [-7.2, 5.37, 31.92], [-2.33, 3.89, 31.83], [-4.26, 1.09, 32.05], [-5.26, 2.56, 31.95], [-1.25, 2.4, 31.92], [-5.27, 5.26, 31.95], [-1.26, 5.39, 31.99], [-7.68, 1.02, 30.33], [-1.54, 1.04, 30.62], [-3.35, 1.05, 30.38]], "relaxed_positions_A": [[-2.0, 2.42, 7.53], [-4.0, 1.23, 6.86], [-4.0, 0.01, 9.02], [-2.0, 4.25, 9.12], [-2.0, 2.81, 11.11], [-4.0, 1.39, 11.08], [-3.99, 0.0, 13.1], [-2.0, 4.24, 13.1], [-2.0, 2.82, 15.09], [-3.99, 1.41, 15.09], [-3.99, 0.0, 17.09], [-2.0, 4.24, 17.09], [-2.0, 2.82, 19.09], [-3.99, 1.41, 19.09], [-3.99, 0.0, 21.09], [-2.0, 4.24, 21.09], [-2.0, 2.82, 23.08], [-3.99, 1.41, 23.08], [-4.0, 5.62, 25.06], [-2.0, 4.2, 25.11], [-2.02, 2.73, 27.09], [-4.02, 1.33, 27.08], [-3.96, 5.4, 28.97], [-1.89, 4.04, 29.19], [-6.0, 2.42, 7.53], [-0.01, 1.23, 6.86], [-0.0, 0.01, 9.02], [-6.0, 4.25, 9.12], [-5.99, 2.81, 11.11], [-0.0, 1.39, 11.08], [-7.99, 0.0, 13.1], [-5.99, 4.24, 13.1], [-5.99, 2.82, 15.09], [0.0, 1.41, 15.09], [0.0, 0.0, 17.09], [-5.99, 4.24, 17.09], [-5.99, 2.82, 19.09], [-7.99, 1.41, 19.09], [-7.99, 0.0, 21.09], [-5.99, 4.24, 21.09], [-5.99, 2.82, 23.08], [0.0, 1.41, 23.08], [-7.98, 5.6, 25.04], [-5.98, 4.19, 25.11], [-5.99, 2.8, 27.17], [-7.98, 1.38, 27.0], [-7.73, 5.48, 28.84], [-5.95, 3.97, 29.32], [-7.12, 3.93, 54.63], [-5.38, 3.94, 54.38], [-3.6, 3.94, 54.5], [-3.14, 5.26, 53.06], [-3.13, 2.62, 53.05], [-6.17, 1.11, 52.64], [-0.15, 3.94, 53.08], [-1.21, 5.41, 52.97], [-5.21, 5.32, 52.98], [-1.21, 2.47, 52.96], [-5.2, 2.56, 52.97], [-3.21, 1.11, 51.67], [-3.34, 3.94, 51.55], [-1.25, 1.11, 51.63], [-5.21, 3.94, 51.43], [-7.34, 1.11, 51.34], [-7.1, 3.94, 51.46], [-7.27, 2.55, 49.99], [-7.27, 5.33, 49.97], [-2.32, 3.94, 49.99], [-4.08, 1.11, 50.02], [-5.22, 2.59, 49.98], [-1.29, 2.42, 49.99], [-5.23, 5.28, 49.99], [-1.28, 5.46, 50.0], [-7.17, 3.92, 48.57], [-7.32, 1.13, 48.57], [-5.24, 3.94, 48.49], [-1.25, 1.12, 48.49], [-3.32, 3.96, 48.42], [-3.17, 1.1, 48.42], [-3.25, 5.35, 46.99], [-3.25, 2.53, 46.99], [-6.35, 1.16, 46.99], [-0.14, 3.9, 46.98], [-1.25, 5.42, 46.99], [-5.25, 5.29, 46.99], [-1.22, 2.4, 46.99], [-5.28, 2.65, 46.99], [-3.17, 1.1, 45.55], [-3.32, 3.96, 45.55], [-1.25, 1.12, 45.48], [-5.24, 3.94, 45.48], [-7.32, 1.13, 45.4], [-7.17, 3.92, 45.4], [-7.24, 2.53, 43.97], [-7.24, 5.35, 43.97], [-2.35, 3.98, 43.97], [-4.14, 1.07, 43.97], [-5.24, 2.59, 43.97], [-1.25, 2.46, 43.97], [-5.21, 5.23, 43.97], [-1.28, 5.48, 43.97], [-7.17, 3.92, 42.54], [-7.32, 1.13, 42.54], [-5.24, 3.94, 42.46], [-1.25, 1.12, 42.46], [-3.32, 3.96, 42.39], [-3.17, 1.1, 42.39], [-3.25, 5.35, 40.96], [-3.25, 2.53, 40.96], [-6.35, 1.16, 40.96], [-0.14, 3.9, 40.95], [-1.25, 5.42, 40.96], [-5.25, 5.29, 40.96], [-1.22, 2.4, 40.96], [-5.28, 2.65, 40.96], [-3.17, 1.1, 39.52], [-3.32, 3.96, 39.52], [-1.25, 1.12, 39.45], [-5.24, 3.94, 39.45], [-7.32, 1.13, 39.37], [-7.17, 3.92, 39.37], [-7.24, 2.53, 37.94], [-7.24, 5.35, 37.94], [-2.35, 3.98, 37.94], [-4.14, 1.07, 37.94], [-5.24, 2.59, 37.94], [-1.25, 2.46, 37.94], [-5.21, 5.23, 37.94], [-1.28, 5.48, 37.94], [-7.17, 3.92, 36.51], [-7.32, 1.13, 36.51], [-5.24, 3.94, 36.43], [-1.25, 1.12, 36.43], [-3.32, 3.96, 36.36], [-3.17, 1.1, 36.36], [-3.26, 5.35, 34.9], [-3.26, 2.54, 34.92], [-6.31, 1.12, 34.92], [-0.13, 3.93, 34.91], [-1.24, 5.41, 34.93], [-5.26, 5.26, 34.92], [-1.25, 2.46, 34.93], [-5.25, 2.62, 34.92], [-3.2, 1.13, 33.49], [-3.29, 3.95, 33.43], [-1.26, 1.11, 33.49], [-5.25, 3.94, 33.3], [-7.3, 1.14, 33.32], [-7.23, 3.94, 33.26], [-7.19, 2.52, 31.83], [-7.26, 5.38, 31.9], [-2.3, 3.99, 31.88], [-4.26, 1.11, 31.95], [-5.27, 2.58, 31.98], [-1.22, 2.52, 31.99], [-5.32, 5.31, 31.97], [-1.28, 5.49, 31.93], [-7.63, 1.05, 30.33], [-1.51, 1.36, 30.52], [-3.32, 0.99, 30.31]], "largest_force_eV_per_A": 0.061}, "notes_on_the_results": {"warnings": ["NiFe₂O₄'s bare levels, and so the dipole, are those of its partly filled plane, and may be far from a real surface's. So may the line-up, where the crystals hardly bond."]}, "run_times": ["structure search with the learned potential PET-MAD and D3 (160 atoms): 399 s on 16 vCPUs (AMD EPYC).", "r²SCAN+rVV10 potentials and edges of a bulk crystal in our DFT code, 2 runs (2 to 14 atoms): 9 to 14 s each on 16 vCPUs (AMD EPYC, Intel Xeon).", "HSE06 band edges of a bulk crystal in our DFT code, 2 runs (2 to 14 atoms): 11 to 34 s each on 16 vCPUs (AMD EPYC, Intel Xeon).", "r²SCAN+rVV10 relaxation of a slab in our DFT code, 4 runs (48 to 160 atoms): 36 to 4,323 s each on 16 vCPUs (AMD EPYC, Intel Xeon).", "r²SCAN+rVV10 single point of a slab in our DFT code (160 atoms): 634 s on 60 vCPUs (Intel Xeon).", "r²SCAN+rVV10 single point of a slab in our DFT code, 2 runs (48 to 112 atoms): 51 to 213 s each on 16 vCPUs (AMD EPYC)."]}